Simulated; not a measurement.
{"series": "Core-level shifts of the host's atoms around an interstitial guest in wurtzite BeO", "what_changes": "the guest and the charge, and with them at times the shape or the kind of site", "about": "These values are gathered from the members' own records, and the series may have further members that aren't given here. A pair of members is compared in the methods that have both. The methods disagree on it if two put it in opposite orders, each by more than any stated margin, and it's otherwise too close to tell if one is within that margin. Signs are counted likewise. A percentage is null where the mean size is within the margin. Agreement between methods doesn't show that they're right.", "quantities": [{"quantity": "the Be 1s shift of the defect's own Be, or else of the one whose bonds it changes most, or if our count of bonds finds none, of the one within 5.5 Å that has the largest initial-state shift, against its own site in the perfect crystal (or, if it's on none, the mean of the sites), in eV", "methods_and_checks": ["Each is a ΔSCF shift in VASP, with a whole core hole, on r²SCAN's structure in a cell of 224 sites, and is positive for a higher binding energy. A small v is a vacancy. This method missed its lab check: r²SCAN's shifts of hosts' atoms were a mean 56% off those measured for the same bonds at surfaces, at interfaces and in films, mostly too large at charged defects and too small at neutral ones, and its shifts of guests were 89% off. That of Si–H in silicon had the wrong sign, and no metal's line was checked. For Be 1s, r²SCAN's initial-state shifts are rough, and so are its screening parts. The whole shifts aren't affected."], "members": [{"member": "H_i(+1)", "note": "The Be is on or near a site of its own, 1.8 Å from the nearest part of the defect, and has 4 O at 1.59 to 1.72 Å and 3 Be at 2.16 Å.", "r²SCAN": 1.13, "HSE06": 1.12, "PBEsol": 1.1}, {"member": "H_i(-1)", "note": "The Be is on or near a site of its own, 1.4 Å from the nearest part of the defect, and has 1 H at 1.43 Å and 4 O at 1.68 to 1.85 Å.", "r²SCAN": -0.89, "HSE06": -0.84, "PBEsol": -0.9}], "agreement": {"margin": 0.1, "all methods": {"on_each_member's_sign": {"agree": 2, "disagree": 0}, "on_each_pair's_order": {"agree": 1, "disagree": 0}}, "HSE06 against r²SCAN": {"on_each_member's_sign": {"agree": 2, "disagree": 0}, "on_each_pair's_order": {"agree": 1, "disagree": 0}, "mean_difference": 0.02, "mean_absolute_difference_as_percent_of_the_mean_size": 3.0, "mean_absolute_difference_in_changes_between_members_as_percent_of_their_mean_size": 3.0}, "PBEsol against r²SCAN": {"on_each_member's_sign": {"agree": 2, "disagree": 0}, "on_each_pair's_order": {"agree": 1, "disagree": 0}, "mean_difference": -0.02, "mean_absolute_difference_as_percent_of_the_mean_size": 2.0, "mean_absolute_difference_in_changes_between_members_as_percent_of_their_mean_size": 1.0}}}, {"quantity": "the O 1s shift of any O that is bonded to H, or else of the defect's own O, or else of the one whose bonds it changes most, or if our count of bonds finds none, of the one within 5.5 Å that has the largest initial-state shift, against its own site in the perfect crystal (or, if it's on none, the mean of the sites), in eV", "methods_and_checks": ["Each is a ΔSCF shift in VASP, with a whole core hole, on r²SCAN's structure in a cell of 224 sites, and is positive for a higher binding energy. A small v is a vacancy. This method missed its lab check: r²SCAN's shifts of hosts' atoms were a mean 56% off those measured for the same bonds at surfaces, at interfaces and in films, mostly too large at charged defects and too small at neutral ones, and its shifts of guests were 89% off. That of Si–H in silicon had the wrong sign, and no metal's line was checked."], "members": [{"member": "H_i(+1)", "note": "The O is on or near a site of its own, 1.0 Å from the nearest part of the defect, and has 1 H at 0.96 Å and 3 Be at 1.68 Å.", "r²SCAN": 2.51, "HSE06": 2.51, "PBEsol": 2.34}, {"member": "H_i(-1)", "note": "The O is on or near a site of its own, 2.0 Å from the nearest part of the defect, and has 4 Be at 1.58 to 1.68 Å. It was chosen for its initial-state shift.", "r²SCAN": -1.14, "HSE06": -1.15, "PBEsol": -1.12}], "agreement": {"margin": 0.1, "all methods": {"on_each_member's_sign": {"agree": 2, "disagree": 0}, "on_each_pair's_order": {"agree": 1, "disagree": 0}}, "HSE06 against r²SCAN": {"on_each_member's_sign": {"agree": 2, "disagree": 0}, "on_each_pair's_order": {"agree": 1, "disagree": 0}, "mean_difference": -0.005, "mean_absolute_difference_as_percent_of_the_mean_size": 0.3, "mean_absolute_difference_in_changes_between_members_as_percent_of_their_mean_size": 0.3}, "PBEsol against r²SCAN": {"on_each_member's_sign": {"agree": 2, "disagree": 0}, "on_each_pair's_order": {"agree": 1, "disagree": 0}, "mean_difference": -0.075, "mean_absolute_difference_as_percent_of_the_mean_size": 5.2, "mean_absolute_difference_in_changes_between_members_as_percent_of_their_mean_size": 5.2}}}]}